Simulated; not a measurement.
{"subject": "Diffusion of C along the Σ11 (113)[1-10] symmetric tilt boundary of Ir (fcc)", "series": ["Solutes and the host's own atoms diffusing along the Σ11 (113)[1-10] symmetric tilt boundary of Ir (fcc), in which the moving element changes", "Diffusion of C along grain boundaries of Ir (fcc), in which the boundary changes", "Diffusion of C along the Σ11 (113)[1-10] symmetric tilt boundary of metals, in which the host changes"], "method": "Plane-wave PAW r²SCAN, at a cutoff of 570 eV, with no spin–orbit coupling, zero-point energy, tunnelling or entropy. The periodic cell has 154 sites and one defect, 9.0 Å from its images. Its size is fixed, as are the atoms at its second boundary, 12.9 Å away. The perfect crystal's cell has 108 sites, and meshes that are about as dense. A learned potential proposed the defect's forms and the hops between them, some of several atoms at once, within about 4.5 Å of the boundary. An optimiser of ours then relaxed on r²SCAN's forces the forms that might be lowest, and the forms and saddles of the lowest routes, aiming at 0.03 eV/Å, on 4 k-points and with a Gaussian smearing of 0.25 eV. Those runs had no spin. Hops in which atoms pass from site to site in a ring round the cell were left out. Each relaxed hop was traced from end to end, in steps that move no atom by more than about 1 Å, so a short one may have no points but its ends and its top. No frequencies were calculated. Each energy is a single point on 28 k-points, with a search for lower electronic states, extrapolated from a smearing of 0.15 eV. There the program solves a few k-points and interpolates to the rest, and the search's trials take a coarser mesh. The other methods are such single points on r²SCAN's deciding structures, on 28 k-points, scaled to their own volume of Ir: PBEsol (390 eV, lengths × 0.9959) and RPBE (390 eV, lengths × 1.011). Lengths, charges and moments are r²SCAN's. A route is a chain of hops that carries C on without end, at least partly along the named direction, and its migration barrier is its highest point over that defect's lowest form. Each activation energy counts from the lowest state in its own cell, so where the boundary binds the mover it can have a higher one than the crystal and still carry more. An activation energy adds the cost of forming that defect from the lowest state of C in the same cell, with the host's atoms taken from or given to the perfect crystal. C was made to travel only as an interstitial.", "known_errors": "In random cases without a gap, a second search, twice as hard and on another potential, changed the easiest direction's value by 0.03 eV on average (2% of the mean value), and by over 0.1 eV in 4 of 32, and the other direction's by 0.02 eV on average (1% of the mean value), and by over 0.1 eV in 3 of 32. In tests, mostly of metals' grain boundaries, a new search in a cell of about twice the area changed the easiest direction's value by 0.15 eV on average (8% of the mean value), and by over 0.1 eV in 7 of 12, and the other direction's by 0.13 eV on average (6% of the mean value), and by over 0.1 eV in 3 of 11. One ordered boundary or interface at 0 K isn't a real one, which is more disordered and has many routes.", "lab_check": "This sort missed its lab check, of activation energies in metals. Differences between guests in one metal were off by 0.41 eV, or 148% of their measured size. Differences between metals' self-diffusion were off by 0.50 eV, or 54% of their measured size. Most guests' measurements are of the triple product, which includes segregation, and were compared with the route's top over the guest in the perfect crystal. The median of three of our higher-energy boundaries stood for a polycrystal. Each was taken in its easiest direction, though a real polycrystal needs the harder ones too.", "clean_boundary": {"method": "r²SCAN", "crystal": "fcc", "sigma": 11, "disorientation_deg": 50.48, "energy_J_m2": 0.605, "excess_volume_A": 0.13, "work_of_separation_J_m2": 5.66, "roomiest_hole_radius_A": 2.08, "roomiest_hole_radius_in_the_bulk_A": 1.92, "repeat_in_coincidence_cells": 1, "found_by": "A search of 2,755 trials on interatomic potentials, ranked by the learned PET-MAD, varied the grains' slide, the boundary's number of atoms and its repeat, at the crystal's composition. r²SCAN relaxed the lowest candidates, and this is the lowest of those that ended soundly, or the simplest that ties with it."}, "in_the_perfect_crystal": [{"defect": "C on a site", "searched": {"PET-MAD": {"starts": 5, "forms": 1}, "r²SCAN": {"forms": 1}}, "forms": [{"form": "A", "C": {"neighbours_A": {"Ir": [1.99, 1.99, 1.99, 1.99, 2.05]}, "next_atom_beyond_those_A": 3.32, "Voronoi_volume_A3": 11.3, "from_the_nearest_Ir_site_A": 1.87, "Bader_charge_e": -0.59}, "over_the_lowest_form_eV": {"r²SCAN": 0.0}}], "lowest_form_over_the_lowest_state_of_C_here_eV": {"r²SCAN": 0.56, "PBEsol": 0.84, "RPBE": 0.58}}, {"defect": "C as an interstitial", "searched": {"PET-MAD": {"starts": 23, "forms": 2, "paths": 8}, "r²SCAN": {"forms": 2, "paths": 1}}, "forms": [{"form": "A", "C": {"neighbours_A": {"Ir": [2.03, 2.03, 2.03, 2.03, 2.03, 2.03]}, "next_atom_beyond_those_A": 3.37, "Voronoi_volume_A3": 8.4, "Bader_charge_e": -0.67}, "over_the_lowest_form_eV": {"r²SCAN": 0.0}}, {"form": "B", "C": {"neighbours_A": {"Ir": [1.9, 1.9, 1.9, 1.9]}, "next_atom_beyond_those_A": 3.2, "Voronoi_volume_A3": 10.2, "Bader_charge_e": -0.52}, "over_the_lowest_form_eV": {"r²SCAN": 0.63}}], "lowest_form_over_the_lowest_state_of_C_here_eV": {"r²SCAN": 0.0, "PBEsol": 0.0, "RPBE": 0.0}, "main_hops": [{"hop": 1, "between_forms": ["A", "B"], "atoms_that_move_A": [["C", 1.66]], "C_at_the_top": {"neighbours_A": {"Ir": [1.85, 1.85, 1.85]}, "next_atom_beyond_those_A": 2.44, "Voronoi_volume_A3": 9.5, "Bader_charge_e": -0.49}, "top_over_its_two_ends_eV": {"r²SCAN": [1.55, 0.92]}, "top_over_the_lowest_form_eV": {"r²SCAN": 1.55}}], "lowest_route_in_any_direction": {"hops_in_a_repeat": 2, "repeat_A": 2.72, "highest_hop": 1, "migration_barrier_eV": {"r²SCAN": 1.55, "PBEsol": 1.73, "RPBE": 1.49}}}], "at_the_boundary": [{"defect": "C on a site", "searched": {"PET-MAD": {"starts": 20, "forms": 10}, "r²SCAN": {"forms": 1}}, "forms": [{"form": "A", "C": {"height_A": 0.45, "neighbours_A": {"Ir": [2.0, 2.03, 2.08, 2.17, 2.18]}, "next_atom_beyond_those_A": 2.58, "Voronoi_volume_A3": 11.7, "from_the_nearest_Ir_site_A": 1.75, "Bader_charge_e": -0.55}, "over_the_lowest_form_eV": {"r²SCAN": 0.0}}], "lowest_form_over_the_lowest_state_of_C_here_eV": {"r²SCAN": 0.52, "PBEsol": 0.8, "RPBE": 0.56}}, {"defect": "C as an interstitial", "searched": {"PET-MAD": {"starts": 62, "forms": 15, "paths": 164}, "r²SCAN": {"forms": 6, "paths": 7, "further_tops_looked_at": 1}}, "forms": [{"form": "A", "C": {"height_A": 0.74, "neighbours_A": {"Ir": [1.96, 2.02, 2.02, 2.02, 2.02]}, "next_atom_beyond_those_A": 2.82, "Voronoi_volume_A3": 9.3, "Bader_charge_e": -0.6}, "over_the_lowest_form_eV": {"r²SCAN": 0.0}}, {"form": "B", "C": {"height_A": 0.0, "neighbours_A": {"Ir": [2.1, 2.1, 2.1, 2.1, 2.11, 2.11]}, "next_atom_beyond_those_A": 2.72, "Voronoi_volume_A3": 9.0, "Bader_charge_e": -0.62}, "over_the_lowest_form_eV": {"r²SCAN": 0.01}}, {"form": "C", "C": {"height_A": 0.0, "neighbours_A": {"Ir": [1.96, 2.0, 2.0, 2.0, 2.01]}, "next_atom_beyond_those_A": 3.19, "Voronoi_volume_A3": 9.7, "Bader_charge_e": -0.64}, "over_the_lowest_form_eV": {"r²SCAN": 0.09}}, {"form": "D", "C": {"height_A": 0.0, "neighbours_A": {"Ir": [1.9, 1.9, 1.9, 1.9]}, "next_atom_beyond_those_A": 2.75, "Voronoi_volume_A3": 9.7, "Bader_charge_e": -0.49}, "over_the_lowest_form_eV": {"r²SCAN": 0.47}}, {"form": "E", "C": {"height_A": 0.88, "neighbours_A": {"Ir": [1.91, 1.91, 1.92, 1.92]}, "next_atom_beyond_those_A": 2.74, "Voronoi_volume_A3": 10.2, "Bader_charge_e": -0.51}, "over_the_lowest_form_eV": {"r²SCAN": 0.65}}, {"form": "F", "C": {"height_A": 0.0, "neighbours_A": {"Ir": [1.82, 1.84, 1.84]}, "next_atom_beyond_those_A": 2.93, "Voronoi_volume_A3": 11.4, "Bader_charge_e": -0.37}, "over_the_lowest_form_eV": {"r²SCAN": 0.92}}], "lowest_form_over_the_lowest_state_of_C_here_eV": {"r²SCAN": 0.0, "PBEsol": 0.0, "RPBE": 0.0}, "main_hops": [{"hop": 1, "between_forms": ["B", "C"], "atoms_that_move_A": [["C", 1.26]], "C_at_the_top": {"height_A": 0.0, "neighbours_A": {"Ir": [1.98, 1.98, 1.98, 1.98]}, "next_atom_beyond_those_A": 2.43, "Voronoi_volume_A3": 9.3, "Bader_charge_e": -0.61}, "top_over_its_two_ends_eV": {"r²SCAN": [0.58, 0.51]}, "top_over_the_lowest_form_eV": {"r²SCAN": 0.6}}, {"hop": 2, "between_forms": ["E", "D"], "atoms_that_move_A": [["C", 1.02]], "C_at_the_top": {"height_A": 0.55, "neighbours_A": {"Ir": [1.88, 1.89, 1.89, 2.13, 2.32]}, "next_atom_beyond_those_A": 3.14, "Voronoi_volume_A3": 9.9, "Bader_charge_e": -0.55}, "top_over_its_two_ends_eV": {"r²SCAN": [0.1, 0.28]}, "top_over_the_lowest_form_eV": {"r²SCAN": 0.75}}, {"hop": 3, "between_forms": ["B", "F"], "atoms_that_move_A": [["C", 1.36]], "C_at_the_top": {"height_A": 0.0, "neighbours_A": {"Ir": [1.83, 1.86, 1.87]}, "next_atom_beyond_those_A": 2.72, "Voronoi_volume_A3": 10.9, "Bader_charge_e": -0.42}, "top_over_its_two_ends_eV": {"r²SCAN": [0.97, 0.07]}, "top_over_the_lowest_form_eV": {"r²SCAN": 0.98}}, {"hop": 4, "between_forms": ["D", "C"], "atoms_that_move_A": [["C", 1.54]], "C_at_the_top": {"height_A": 0.0, "neighbours_A": {"Ir": [1.84, 1.87, 1.87]}, "next_atom_beyond_those_A": 2.35, "Voronoi_volume_A3": 9.9, "Bader_charge_e": -0.5}, "top_over_its_two_ends_eV": {"r²SCAN": [0.56, 0.94]}, "top_over_the_lowest_form_eV": {"r²SCAN": 1.02}}, {"hop": 5, "between_forms": ["E", "A"], "atoms_that_move_A": [["C", 1.61]], "C_at_the_top": {"height_A": 0.79, "neighbours_A": {"Ir": [1.86, 1.87, 1.87]}, "next_atom_beyond_those_A": 2.43, "Voronoi_volume_A3": 10.3, "Bader_charge_e": -0.48}, "top_over_its_two_ends_eV": {"r²SCAN": [0.45, 1.1]}, "top_over_the_lowest_form_eV": {"r²SCAN": 1.1}}], "lowest_route_along_[1-10]": {"hops_in_a_repeat": 2, "repeat_A": {"[1-10]": 2.72, "[33-2]": 0.0}, "highest_hop": 3, "migration_barrier_eV": {"r²SCAN": 0.98, "PBEsol": 1.26, "RPBE": 0.95}}, "lowest_route_along_[33-2]": {"hops_in_a_repeat": 5, "repeat_A": {"[1-10]": 1.36, "[33-2]": 4.51}, "highest_hop": 5, "migration_barrier_eV": {"r²SCAN": 1.1, "PBEsol": 1.39, "RPBE": 1.07}}}], "result": {"in the perfect crystal": {"carried_in_r²SCAN_by": "C as an interstitial", "activation_energy_eV": {"r²SCAN": 1.55, "PBEsol": 1.73, "RPBE": 1.49}}, "along [1-10]": {"carried_in_r²SCAN_by": "C as an interstitial", "activation_energy_eV": {"r²SCAN": 0.98, "PBEsol": 1.26, "RPBE": 0.95}}, "along [33-2]": {"carried_in_r²SCAN_by": "C as an interstitial", "activation_energy_eV": {"r²SCAN": 1.1, "PBEsol": 1.39, "RPBE": 1.07}}, "segregation_energy_eV_negative_if_bound": {"r²SCAN": -0.56, "PBEsol": -0.66, "RPBE": -0.5}, "easiest_top_over_the_lowest_state_in_the_perfect_crystal_eV": {"r²SCAN": 0.42, "PBEsol": 0.6, "RPBE": 0.45}, "easiest_direction_less_the_perfect_crystal_eV": {"r²SCAN": -0.57, "PBEsol": -0.48, "RPBE": -0.54}, "agreement": "The methods agree on the sign. In r²SCAN, PBEsol and RPBE the activation energy is lower along the boundary. They span 0.09 eV, or 16% of the largest.", "with_the_segregation_energy_counted": {"about": "That difference plus the segregation energy is the change in the activation energy of the flux of C, while it's dilute and in equilibrium with the perfect crystal. A strongly bound one soon fills its sites, and then gains less.", "easiest_direction_less_the_perfect_crystal_eV": {"r²SCAN": -1.12, "PBEsol": -1.14, "RPBE": -1.04}, "agreement": "The methods agree on the sign. In r²SCAN, PBEsol and RPBE that flux has a lower activation energy along the boundary. They span 0.10 eV, or 9% of the largest."}, "log10_rates": {"about": "The common logarithm of (kT/h) exp(−E/kT), per second, with that activation energy as E. The prefactor is assumed, and entropies and correlation are left out, so it may be off by a few powers of ten.", "at_100_C": {"easiest direction": {"r²SCAN": -0.3, "PBEsol": -4.1, "RPBE": 0.1, "spread": 4.2}, "perfect crystal": {"r²SCAN": -8.0, "PBEsol": -10.5, "RPBE": -7.2, "spread": 3.3}}, "at_400_C": {"easiest direction": {"r²SCAN": 5.8, "PBEsol": 3.7, "RPBE": 6.0, "spread": 2.3}, "perfect crystal": {"r²SCAN": 1.5, "PBEsol": 0.2, "RPBE": 2.0, "spread": 1.8}}}}, "structures": {"of": "C as an interstitial, at the boundary, relaxed in r²SCAN", "cell_A": [[9.5158, -4.5086, 0.0], [0.0, 9.0173, 0.0], [0.0, 0.0, 25.7641]], "boundary_at_z_A": 12.88, "symbols": "Ir Ir Ir Ir Ir Ir Ir Ir Ir Ir Ir Ir Ir Ir Ir Ir Ir Ir Ir Ir Ir Ir Ir Ir Ir Ir Ir Ir Ir Ir Ir Ir Ir Ir Ir Ir Ir Ir Ir Ir Ir Ir Ir Ir Ir Ir Ir Ir Ir Ir Ir Ir Ir Ir Ir Ir Ir Ir Ir Ir Ir Ir Ir Ir Ir Ir Ir Ir Ir Ir Ir Ir Ir Ir Ir Ir Ir Ir Ir Ir Ir Ir Ir Ir Ir Ir Ir Ir Ir Ir Ir Ir Ir Ir Ir Ir Ir Ir Ir Ir Ir Ir Ir Ir Ir Ir Ir Ir Ir Ir Ir Ir Ir Ir Ir Ir Ir Ir Ir Ir Ir Ir Ir Ir Ir Ir Ir Ir Ir Ir Ir Ir Ir Ir Ir Ir Ir Ir Ir Ir Ir Ir Ir Ir Ir Ir Ir Ir Ir Ir Ir Ir Ir Ir C", "lowest_form_A": [[0.68, 2.23, 0.0], [2.04, 0.2, 1.29], [2.04, 0.2, 24.47], [2.04, 6.74, 0.0], [3.4, 4.71, 1.29], [3.4, 4.71, 24.47], [3.4, 2.23, 0.0], [4.76, 0.2, 1.29], [4.76, 0.2, 24.47], [4.76, 6.74, 0.0], [6.12, 4.71, 1.29], [6.12, 4.71, 24.47], [6.12, 2.23, 0.0], [7.48, 0.2, 1.29], [7.48, 0.2, 24.47], [7.48, 6.74, 0.0], [8.84, 4.71, 1.29], [8.84, 4.71, 24.47], [8.84, 2.23, 0.0], [10.2, 0.2, 1.29], [10.2, 0.2, 24.47], [2.04, 2.67, 2.34], [0.68, 0.62, 3.55], [3.4, 3.07, 4.69], [2.04, 1.02, 5.85], [2.04, 3.49, 7.0], [0.66, 1.43, 8.15], [3.41, 3.9, 9.32], [2.04, 1.91, 10.36], [2.04, 4.34, 11.59], [3.46, 2.28, 12.94], [2.04, 4.33, 14.19], [2.04, 1.84, 15.28], [3.4, 3.89, 16.45], [0.68, 1.44, 17.6], [2.04, 3.49, 18.76], [2.04, 1.03, 19.91], [3.4, 3.07, 21.08], [0.68, 0.62, 22.21], [2.04, 2.67, 23.43], [3.4, 7.18, 2.34], [2.04, 5.13, 3.55], [4.76, 7.58, 4.69], [3.4, 5.54, 5.86], [3.4, 7.99, 7.0], [2.04, 5.95, 8.17], [4.76, 8.4, 9.31], [3.4, 6.34, 10.53], [3.45, 8.76, 11.6], [4.77, 6.78, 12.9], [3.41, 8.79, 14.22], [3.4, 6.34, 15.25], [4.76, 8.4, 16.46], [2.04, 5.95, 17.6], [3.4, 8.0, 18.76], [3.4, 5.54, 19.91], [4.76, 7.58, 21.08], [2.04, 5.13, 22.21], [3.4, 7.18, 23.42], [4.76, 2.67, 2.34], [3.4, 0.62, 3.55], [6.12, 3.07, 4.68], [4.76, 1.03, 5.85], [4.76, 3.49, 7.0], [3.42, 1.43, 8.15], [6.12, 3.9, 9.32], [4.79, 1.85, 10.5], [4.75, 4.3, 11.6], [6.12, 2.28, 12.89], [4.77, 4.33, 14.19], [4.77, 1.85, 15.26], [6.12, 3.9, 16.45], [3.4, 1.44, 17.6], [4.76, 3.49, 18.76], [4.76, 1.03, 19.91], [6.12, 3.07, 21.08], [3.4, 0.62, 22.21], [4.76, 2.67, 23.43], [6.12, 7.18, 2.34], [4.76, 5.13, 3.55], [7.48, 7.58, 4.69], [6.12, 5.54, 5.86], [6.12, 8.0, 7.0], [4.76, 5.95, 8.18], [7.48, 8.4, 9.32], [6.11, 6.35, 10.54], [6.12, 8.82, 11.59], [7.48, 6.79, 12.89], [6.12, 8.82, 14.18], [6.12, 6.36, 15.24], [7.48, 8.41, 16.45], [4.76, 5.95, 17.59], [6.12, 8.0, 18.76], [6.12, 5.54, 19.91], [7.48, 7.58, 21.08], [4.76, 5.13, 22.22], [6.12, 7.18, 23.43], [7.48, 2.67, 2.34], [6.12, 0.62, 3.55], [8.83, 3.07, 4.69], [7.48, 1.03, 5.86], [7.47, 3.49, 7.0], [6.12, 1.44, 8.17], [8.83, 3.89, 9.31], [7.48, 1.84, 10.54], [7.47, 4.31, 11.59], [8.83, 2.27, 12.9], [7.48, 4.31, 14.18], [7.47, 1.85, 15.24], [8.83, 3.89, 16.46], [6.12, 1.45, 17.59], [7.48, 3.49, 18.76], [7.48, 1.03, 19.91], [8.84, 3.07, 21.08], [6.12, 0.62, 22.22], [7.48, 2.67, 23.43], [8.84, 7.18, 2.34], [7.47, 5.13, 3.55], [10.2, 7.58, 4.69], [8.84, 5.54, 5.85], [8.83, 8.0, 7.0], [7.47, 5.95, 8.17], [10.18, 8.41, 9.32], [8.8, 6.36, 10.51], [8.84, 8.81, 11.6], [10.14, 6.79, 12.94], [8.83, 8.84, 14.19], [8.83, 6.36, 15.26], [10.2, 8.4, 16.45], [7.48, 5.95, 17.59], [8.84, 8.0, 18.76], [8.84, 5.54, 19.91], [10.2, 7.58, 21.08], [7.48, 5.13, 22.21], [8.84, 7.18, 23.43], [10.2, 2.67, 2.34], [8.84, 0.62, 3.55], [11.55, 3.07, 4.69], [10.2, 1.03, 5.86], [10.19, 3.48, 7.0], [8.83, 1.44, 8.18], [11.56, 3.87, 9.28], [10.19, 1.84, 10.53], [10.14, 4.25, 11.6], [11.56, 2.26, 12.91], [10.18, 4.28, 14.22], [10.19, 1.84, 15.25], [11.56, 3.89, 16.46], [8.83, 1.44, 17.59], [10.2, 3.49, 18.76], [10.2, 1.03, 19.91], [11.56, 3.07, 21.08], [8.84, 0.62, 22.21], [10.2, 2.67, 23.43], [2.04, 1.08, 12.14]], "top_of_the_easiest_route_A": [[0.68, 2.23, 0.0], [2.04, 0.2, 1.29], [2.04, 0.2, 24.47], [2.04, 6.74, 0.0], [3.4, 4.71, 1.29], [3.4, 4.71, 24.47], [3.4, 2.23, 0.0], [4.76, 0.2, 1.29], [4.76, 0.2, 24.47], [4.76, 6.74, 0.0], [6.12, 4.71, 1.29], [6.12, 4.71, 24.47], [6.12, 2.23, 0.0], [7.48, 0.2, 1.29], [7.48, 0.2, 24.47], [7.48, 6.74, 0.0], [8.84, 4.71, 1.29], [8.84, 4.71, 24.47], [8.84, 2.23, 0.0], [10.2, 0.2, 1.29], [10.2, 0.2, 24.47], [2.04, 2.67, 2.34], [0.68, 0.62, 3.55], [3.4, 3.08, 4.68], [2.04, 1.03, 5.85], [2.04, 3.49, 7.0], [0.68, 1.44, 8.17], [3.41, 3.9, 9.31], [2.05, 1.86, 10.48], [2.08, 4.36, 11.56], [3.42, 2.28, 12.88], [2.08, 4.36, 14.2], [2.05, 1.86, 15.28], [3.41, 3.9, 16.46], [0.68, 1.44, 17.59], [2.04, 3.48, 18.76], [2.04, 1.03, 19.91], [3.4, 3.07, 21.08], [0.68, 0.62, 22.21], [2.04, 2.67, 23.43], [3.4, 7.18, 2.34], [2.04, 5.13, 3.55], [4.76, 7.58, 4.68], [3.4, 5.54, 5.85], [3.4, 8.0, 6.99], [2.04, 5.95, 8.16], [4.77, 8.41, 9.3], [3.42, 6.37, 10.51], [3.42, 8.82, 11.58], [4.77, 6.79, 12.88], [3.42, 8.81, 14.19], [3.42, 6.37, 15.25], [4.77, 8.41, 16.46], [2.04, 5.95, 17.6], [3.4, 7.99, 18.77], [3.4, 5.54, 19.91], [4.76, 7.58, 21.08], [2.04, 5.13, 22.21], [3.4, 7.18, 23.43], [4.76, 2.67, 2.34], [3.4, 0.62, 3.55], [6.11, 3.07, 4.68], [4.76, 1.03, 5.86], [4.76, 3.49, 7.0], [3.4, 1.44, 8.17], [6.12, 3.9, 9.31], [4.76, 1.85, 10.52], [4.76, 4.32, 11.58], [6.1, 2.28, 12.88], [4.77, 4.32, 14.18], [4.76, 1.85, 15.24], [6.12, 3.9, 16.45], [3.4, 1.44, 17.59], [4.76, 3.49, 18.76], [4.76, 1.03, 19.91], [6.12, 3.07, 21.08], [3.4, 0.62, 22.21], [4.76, 2.67, 23.43], [6.12, 7.18, 2.34], [4.76, 5.13, 3.55], [7.48, 7.58, 4.68], [6.12, 5.54, 5.86], [6.12, 8.0, 7.0], [4.76, 5.96, 8.17], [7.47, 8.41, 9.31], [6.12, 6.36, 10.53], [6.11, 8.83, 11.58], [7.47, 6.8, 12.88], [6.11, 8.83, 14.18], [6.12, 6.36, 15.23], [7.47, 8.41, 16.46], [4.76, 5.95, 17.59], [6.12, 8.0, 18.76], [6.12, 5.54, 19.91], [7.48, 7.58, 21.08], [4.76, 5.13, 22.22], [6.12, 7.18, 23.43], [7.48, 2.67, 2.34], [6.12, 0.62, 3.55], [8.83, 3.07, 4.68], [7.48, 1.03, 5.85], [7.47, 3.49, 6.99], [6.12, 1.45, 8.17], [8.82, 3.89, 9.28], [7.46, 1.87, 10.52], [7.48, 4.32, 11.59], [8.81, 2.25, 12.88], [7.48, 4.32, 14.18], [7.47, 1.87, 15.24], [8.82, 3.89, 16.48], [6.12, 1.45, 17.59], [7.47, 3.48, 18.77], [7.48, 1.03, 19.91], [8.84, 3.07, 21.08], [6.12, 0.62, 22.22], [7.48, 2.67, 23.43], [8.84, 7.18, 2.34], [7.47, 5.13, 3.55], [10.2, 7.58, 4.69], [8.84, 5.54, 5.85], [8.83, 8.0, 7.0], [7.48, 5.95, 8.17], [10.19, 8.38, 9.31], [8.83, 6.36, 10.52], [8.79, 8.86, 11.56], [10.2, 7.13, 12.88], [8.8, 8.86, 14.2], [8.83, 6.36, 15.24], [10.19, 8.38, 16.46], [7.48, 5.95, 17.59], [8.83, 7.99, 18.76], [8.84, 5.54, 19.91], [10.2, 7.58, 21.08], [7.48, 5.13, 22.21], [8.84, 7.18, 23.43], [10.2, 2.67, 2.34], [8.84, 0.62, 3.55], [11.56, 3.08, 4.68], [10.2, 1.03, 5.85], [10.19, 3.49, 7.0], [8.83, 1.44, 8.17], [11.57, 3.88, 9.28], [10.19, 1.79, 10.49], [10.2, 4.19, 11.48], [11.59, 2.24, 12.88], [10.2, 4.19, 14.28], [10.2, 1.79, 15.28], [11.57, 3.88, 16.48], [8.83, 1.44, 17.6], [10.2, 3.48, 18.77], [10.2, 1.03, 19.91], [11.56, 3.07, 21.08], [8.84, 0.62, 22.21], [10.2, 2.67, 23.43], [1.11, 0.84, 12.88]]}, "run_times": ["search for forms and paths on the learned potential PET-MAD, 12 runs (108 to 155 atoms): 3 to 297 s each on 8 vCPUs (AMD EPYC, Intel Xeon).", "search for forms and paths on the learned potential PET-MAD (155 atoms): 1,334 s on 16 vCPUs (Intel Xeon).", "r²SCAN relaxations of forms, paths and saddles in the DFT code, 14 runs (154 to 155 atoms): 247 to 893 s each on 16 vCPUs (AMD EPYC, AMD EPYC 9755, Intel Xeon, Intel Xeon 6975P-C).", "r²SCAN single point, with a search for lower electronic states, in the DFT code, 12 runs (154 to 155 atoms): 70 to 87 s each on one H100.", "PBEsol stresses of the perfect crystal, for its lattice, in the DFT code (1 atoms): 5 s on 16 vCPUs (AMD EPYC).", "PBEsol single point, with a search for lower electronic states, in the DFT code, 8 runs (108 to 155 atoms): 20 to 37 s each on one H100.", "RPBE stresses of the perfect crystal, for its lattice, in the DFT code (1 atoms): 5 s on 16 vCPUs (AMD EPYC).", "RPBE single point, with a search for lower electronic states, in the DFT code, 8 runs (108 to 155 atoms): 21 to 36 s each on one H100.", "r²SCAN single point, with a search for lower electronic states, in the DFT code, 2 runs (108 to 154 atoms): 49 to 67 s each on one H200.", "PBEsol single point, with a search for lower electronic states, in the DFT code (154 atoms): 25 s on one H200.", "RPBE single point, with a search for lower electronic states, in the DFT code (154 atoms): 28 s on one H200.", "r²SCAN relaxations of forms, paths and saddles in the DFT code, 4 runs (108 to 109 atoms): 224 to 365 s each on 8 vCPUs (AMD EPYC).", "r²SCAN single point, with a search for lower electronic states, in the DFT code, 4 runs (108 to 109 atoms): 472 to 705 s each on 16 vCPUs (AMD EPYC 9755, Intel Xeon 6975P-C).", "PBEsol single point, with a search for lower electronic states, in the DFT code (108 atoms): 110 s on 16 vCPUs (AMD EPYC).", "RPBE single point, with a search for lower electronic states, in the DFT code (108 atoms): 113 s on 16 vCPUs (AMD EPYC)."]}